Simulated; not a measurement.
{"property": "local vibrational modes of a defect", "host": "α-Al₂O₃", "formula": "Al2O3", "defect": "Cl on a site of O", "symbol": "Cl_O", "charge": "+1", "space_group_of_the_host": "R-3c", "series": ["Local modes of an atom on a site of O in α-Al₂O₃", "Local modes of Cl_O in α-Al₂O₃, by charge", "Local modes of Cl_O(+1) across hosts"], "method": "Every value is calculated by DFT, and not measured, in the plane-wave PAW program VASP 6.6.1, and is in the meta-GGA r²SCAN unless it's under another method's name. The cell has 80 sites, on the lattice of r²SCAN in our DFT code, with one mean-value k-point, a cutoff of 500 eV and the PAW files Al, Cl_GW and O_GW_new. Its charge has a uniform background, and its forces no correction for that. Each run began with a rough one in PBEsol, from neutral atoms, whose mismatch in charge can set off a BRMIX warning there. The form and spin that it starts from were the lowest at this charge in HSE06, in a search of many sites, shapes and spins in our DFT code, on an earlier build, in which this charge is stable for some Fermi levels. That leaves out states whose carrier spreads into the host's bands. Such a search misses a lower form in about 4% of cases. r²SCAN relaxed that start, and moved the light atom (Cl#1) by ±0.02 Å along three axes. The other force constants began as the perfect supercell's in r²SCAN, with guessed springs for new bonds. Those that a local mode needs were then calculated, by further moves along it, until at least 95% of it lay along calculated moves. That analysis is by our own code. To compare methods, the screened hybrid HSE06 and the GGAs PBEsol and RPBE were each set to relax the defect in that cell, and to move one light atom there along its stiffest axis. All keep that one lattice. Each method's own would change its values. There is no dispersion term, spin–orbit coupling, temperature or zero-point expansion of the lattice.", "lab_check": "For modes of heavier atoms, r²SCAN passed a check against 45 measured lines in semiconductors, with none in an oxide. It found no mode for one. Its harmonic values of the rest were 2.0% off on average and 9% at worst, and its changes between defects in one host were 8% off, with the right sign in 269 of the 270 that were over 3%. HSE06 was about 2% off, and PBEsol and RPBE 3 to 4% too low. Over both H and heavier atoms, 45 isotope shifts were 4.6% off. Most of the measured lines were read in abstracts, reviews and tables, and no mode in a gap of the host's bands was among them.", "known_error": "In 95 defects in oxides, nitrides and other crystals with wide gaps, a cell of about twice this size changed local modes by 0.5% on average and 2.6% at most, but for one that relaxed otherwise. A 2×2×2 k-mesh changed those of about 120 defects by 0.2% on average and 3% at most. Harder PAW files at 950 eV changed 115 defects' modes by 0.5% on average and 7% at most. Moving every atom changed three defects' by at most 0.2%. A mode near a band's edge can count as local in one cell and not in another, and one can be missed if it's weakly localised, above all in a gap, or if it lies mostly on a displaced neighbour. Under 1,000 cm⁻¹ HSE06's values, which come from its forces, are now and then rough. ", "definitions": "A local mode here lies outside the perfect crystal's phonon bands (over 1% above their top, or in a gap and 2.5% clear of them), and has at least 30% of its kinetic energy on the light atoms and their neighbours. The defect's other atoms may have modes of their own, which are given apart, and only where they were calculated and lie over 2% above the bands. The point group is that of the atoms within about 3 Å of the defect, to 0.05 Å. Modes that it makes degenerate are given as one, at their mean, since the cell's shape and its k-points can split them, and can lower the point group too. Wavenumbers are harmonic unless they're called anharmonic, and are for each element's commonest isotope. Whether a mode shows in infrared absorption or Raman scattering isn't calculated. A light atom's force constants and own wavenumbers are with every other atom held, along its three principal axes, and aren't lines of a spectrum. Its quartiles are those of the wavenumbers among which its kinetic energy along that axis is shared once all atoms move. Inside the host's bands these are rough, since they rest mostly on the perfect crystal's force constants, and are no sharp lines. A small v is a vacancy.", "structure_in_r²SCAN": {"shape": "One Cl lies on a 4-fold site of O, with 4 Al at 2.12 to 2.25 Å and 6 O at 2.65 to 2.69 Å.", "point_group": "C2", "atoms_Å": {"Cl#1": "0.000 0.000 0.000", "Al#2": "0.930 -1.624 -1.006", "Al#3": "-1.872 -0.007 1.006", "Al#4": "0.896 1.473 -1.446", "Al#5": "0.828 1.513 1.448", "O#6": "0.093 2.651 0.018", "O#7": "2.252 1.406 -0.017"}, "largest_force_left_eV/Å": 0.004}, "electrons_in_r²SCAN": {"net_spin_μB": 0, "least_gap_within_one_spin_at_the_k_point_eV": 8.17, "energies_of_other_net_spins_above_it_unrelaxed_eV": {"2 μB": 8.14}}, "top_of_the_host's_phonon_bands_in_r²SCAN": "877 cm⁻¹, from the force constants of a perfect cell of 190 sites. Those lack the long-range field of the longest longitudinal optical waves, which may lie higher, or in a gap. Without that field a gap among the optical bands can also close, and a mode in it then isn't listed.", "local_modes": "In r²SCAN none was found about Cl#1, whose motion is shared among the host's own modes, or only weakly localised.", "light_atoms_in_r²SCAN": [{"atom": "Cl#1", "neighbours_Å": {"Al#2": 2.125, "Al#3": 2.126, "Al#4": 2.251, "Al#5": 2.252, "O#6": 2.652, "O#7": 2.654}, "principal_axes": [{"axis": "0.66 -0.38 -0.65", "force_constant_eV/Å²": 30.3, "own_wavenumber_cm⁻¹": 485, "quartiles_cm⁻¹": [300, 490, 620]}, {"axis": "-0.50 -0.87 0.00", "force_constant_eV/Å²": 22.0, "own_wavenumber_cm⁻¹": 414, "quartiles_cm⁻¹": [300, 390, 500]}, {"axis": "0.56 -0.32 0.76", "force_constant_eV/Å²": 10.1, "own_wavenumber_cm⁻¹": 280, "quartiles_cm⁻¹": [190, 220, 280]}]}], "own_wavenumber_of_Cl#1_along_its_stiffest_axis": {"by_method_cm⁻¹": {"r²SCAN": 485, "HSE06": 479, "PBEsol": 477, "RPBE": 483}, "methods'_range_as_%_of_their_mean": 1.8}, "bonds_by_method_Å": {"mean from Cl#1 to Al#2 and Al#3": {"r²SCAN": 2.125, "HSE06": 2.128, "PBEsol": 2.126, "RPBE": 2.125}}, "host_crystal": {"primitive_cell_Å": ["-4.7596 0.0000 0.0000", "2.3798 -4.1219 0.0000", "-2.3798 1.3740 4.3321"], "supercell_matrices": {"80 sites": [[-2, -2, 0], [-2, 0, 0], [0, 0, -2]]}}, "run_times": ["r²SCAN relaxation, force constants and local modes, in VASP, in the small cell (80 atoms): 674 s on 16 vCPUs (AMD EPYC).", "HSE06 relaxation and displacements, in VASP, in the small cell (80 atoms): 772 s on 16 vCPUs (Intel Xeon).", "PBEsol relaxation and displacements, in VASP, in the small cell (80 atoms): 158 s on 16 vCPUs (AMD EPYC).", "RPBE relaxation and displacements, in VASP, in the small cell (80 atoms): 195 s on 16 vCPUs (Intel Xeon).", "r²SCAN single point at another spin, in VASP, in the small cell (80 atoms): 153 s on 16 vCPUs (AMD EPYC)."]}